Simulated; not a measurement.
{"material": "P6₃mc CdS(11-20) on F-43m LiZnN(100)", "family": "junctions of semiconductors and insulators", "design": {"substrate": "LiZnN", "film": "CdS", "fit": 1}, "method": "One abrupt interface between two stoichiometric slabs in vacuum, at 0 K, with the film strained to the substrate. Indices are on the axes of each space group's standard setting. Each crystal was relaxed beforehand in r²SCAN+rVV10 in VASP. The learned potential PET-MAD ranked its faces and endings, and with D3 chose the arrangement, and but for magnetic metals and some other magnets set the film's thinning and inner displacements and each slab's far face, which DFT holds as they are. r²SCAN+rVV10 in our DFT code (PAW, 480 eV, dipole correction) relaxed up to 6 Å on each side of the interface, and the same atoms of each slab alone, for up to three pairs of endings. The values are those of the pair with the highest work of separation less the cost of its two cuts, which is the potential's less what the bare slabs gain in DFT. Band edges are those of the unstrained bulk crystals in HSE06, plus any spin–orbit shift from r²SCAN in VASP, lined up by the atoms' potentials in each slab's middle, and followed to the interface along any field there.", "check_against_measurements": {"summary": "The valence offsets were compared with published measurements on 103 pairs, whatever face was measured, and the conduction offsets on 40, many of them derived from measured gaps. They were 0.91 and 0.93 eV off (root mean square). Half of the valence offsets were within 0.38 eV, but 19 missed by over 1 eV, and the worst by 3.9 eV. Sorted afterwards, those with a face that is said to be made neutral by a partly filled plane, or with a warning of a field, did no better than predicting no change, and those with a gap of over 6 eV were about 1.2 eV off. The work and the dipole are unchecked. About a fifth of the library was added after this comparison: most of its magnets, ordered alloys and semimetals, every crystal of over 24 atoms, and those with Pr, Nd or a noble gas.", "properties": {"valence offset": {"bar": "missed, with a mean error in a change of 0.92 eV, against a bar of 0.35 and 1.76 for predicting no change", "least_change_taken_as_resolved": "0.95 eV"}, "conduction offset": {"bar": "missed, with a mean error in a change of 0.70 eV, against a bar of 0.35 and 1.42 for predicting no change", "least_change_taken_as_resolved": "0.95 eV"}}}, "known_limit": "Our DFT code often warns that a k-mesh, which is shifted off Γ, lacks the crystal's symmetry. For 107 bulk crystals with that warning, the HSE06 gaps were within 0.1 eV of VASP's. Its effect on the slabs is untested.", "warnings": ["Nothing tests how far the two crystals would react in time, or whether this interface could be grown. Other faces, endings or oxygen contents can give very different values."], "caution": "Some of these results are doubtful; see the notes after them.", "substrate": {"formula": "LiZnN", "space_group": "F-43m", "lattice_lengths_A": [4.86, 4.86, 4.86], "face": "(100)", "cells_in_the_ending": 2, "outer_planes_before_relaxing": "LiZn, N₂ at 1.2 Å, Li₂Zn₂ at 2.4 Å", "on_the_relaxed_bare_face": "each element's outermost atom lies at a depth of 0.0 Å for Zn, 0.4 Å for N and 0.5 Å for Li", "hse06_gap_eV": 1.9, "r2scan_rvv10_gap_without_spin_orbit_coupling_eV": 1.03, "spin_orbit_coupling_included": true, "bare_ionisation_energy_eV": 4.6, "bare_electron_affinity_eV": 2.7}, "film": {"formula": "CdS", "space_group": "P6_3mc", "lattice_lengths_A": [4.149, 4.149, 6.761], "face": "(11-20)", "cells_in_the_ending": 1, "outer_planes_before_relaxing": "Cd₂S₂, Cd₂S₂ at 2.1 Å", "on_the_relaxed_bare_face": "each element's outermost atom lies at a depth of 0.0 Å for S and 0.6 Å for Cd", "note": "The lattice lengths are the unstrained crystal's, and the bare levels the strained film's.", "hse06_gap_eV": 2.19, "r2scan_rvv10_gap_without_spin_orbit_coupling_eV": 1.59, "spin_orbit_coupling_included": true, "bare_ionisation_energy_eV": 6.63, "bare_electron_affinity_eV": 4.44}, "fit": "1 cell of CdS(11-20) on 4 of LiZnN(100), with [1-100] along [01-1], in 47.2 Å² and 144 atoms; the film is strained by +1.7% and −4.4% in the plane and +1.8% along its normal", "values": {"valence_offset_eV": -1.42, "conduction_offset_eV": -1.13, "work_of_separation_J_per_m2": 0.88, "shortest_distance_across_A": 2.17, "interface_dipole_eV": 0.62, "alignment": "staggered (type II), with the lower conduction edge in CdS and the higher valence edge in LiZnN"}, "standard_errors": {"valence_offset_eV": 0.2, "conduction_offset_eV": 0.2, "interface_dipole_eV": 0.2}, "definitions": {"valence_offset_eV": "The film's valence edge less the substrate's.", "conduction_offset_eV": "The film's conduction edge less the substrate's.", "work_of_separation_J_per_m2": "The energy to part the interface into two relaxed slabs, with the film still strained.", "shortest_distance_across_A": "The shortest distance between an atom of the substrate and one of the film.", "interface_dipole_eV": "How far joining raises the film's levels against the substrate's, from where a common vacuum level puts them.", "standard_errors": "Rough allowances for tied endings, a field in a slab, charge in r²SCAN's bands or a semimetal's gap on the k-mesh. They aren't statistical, and leave out the method's own error."}, "search": ["the learned potential PET-MAD, with D3's dispersion, relaxed 30 placings, and has a work of separation of 1.04 J/m² for this one", "LiZnN(100) is made neutral by a partly filled outer plane, and ends, before relaxing and in 2 cells of its face, in LiZn, N₂ at 1.2 Å, Li₂Zn₂ at 2.4 Å", "CdS ends, before relaxing and in one cell of its face, in Cd₂S₂, Cd₂S₂ at 2.1 Å"], "other_endings": [], "bonding": "shortest distance across 2.17 Å (Cd–N, the film's atom first); contacts within 1.17 times their covalent radii and 0.7 Å of both atoms' shortest: Cd–N 4.2 per nm² at 2.17–2.34 Å, S–Zn 4.2 per nm² at 2.35–2.38 Å, S–Li 4.2 per nm² at 2.40–2.41 Å, Cd–Li 4.2 per nm² at 2.57–2.80 Å", "structure": {"cell_A": [[0.0, 6.873, 0.0], [-6.873, 0.0, 0.0], [0.0, 0.0, 53.76]], "symbols": "Li Zn N N Li Zn Li Zn N N Li Zn Li Zn N N Li Zn Li Zn N N Li Zn Li Zn N N Li Zn Li Zn N N Li Zn Li Zn N N Li Zn Li Zn N N Li Zn Li Zn N N Li Zn Li Zn N N Li Zn Li Zn N N Li Zn Li Zn N N Li Zn Li Zn N N Li Zn Li Zn N N Li Zn Li Zn N N Li Zn Li Zn N N Li Zn Li Zn N N Li Zn Li Zn N N Li Zn Cd Cd S S Cd Cd S S Cd Cd S S Cd Cd S S Cd Cd S S Cd Cd S S Cd Cd S S Cd Cd S S Cd Cd S S", "substrate_atoms": 108, "positions_from_the_learned_potential_A": [[-2.58, 1.72, 6.84], [-6.84, 6.87, 7.12], [-1.73, 0.0, 7.71], [-5.16, 0.0, 7.88], [-6.68, 0.0, 9.36], [-5.08, 1.72, 8.86], [-3.4, 0.0, 8.79], [-1.6, 1.72, 9.04], [-6.86, 1.72, 10.32], [-3.39, 1.72, 10.17], [-5.14, 1.72, 11.4], [-3.42, 6.87, 11.37], [-1.72, 1.72, 11.46], [-0.0, 6.87, 11.57], [-5.15, 0.0, 12.67], [-1.72, 0.0, 12.67], [-3.44, 3.44, 13.89], [-1.72, 1.72, 13.89], [-0.0, 3.44, 13.89], [-5.15, 1.72, 13.89], [-3.44, 1.72, 15.1], [-0.0, 1.72, 15.1], [-1.72, 1.72, 16.32], [-0.0, 3.44, 16.32], [-5.15, 1.72, 16.32], [-3.44, 3.44, 16.32], [-1.72, 3.44, 17.53], [-5.15, 3.44, 17.53], [0.0, 0.0, 18.75], [-5.15, 1.72, 18.75], [-3.44, 0.0, 18.75], [-1.72, 1.72, 18.75], [-0.0, 1.72, 19.96], [-3.44, 1.72, 19.96], [-5.15, 1.72, 21.18], [-3.44, 0.0, 21.18], [-1.72, 1.72, 21.18], [0.0, 0.0, 21.18], [-5.15, 0.0, 22.39], [-1.72, 0.0, 22.39], [-3.43, 6.87, 23.61], [-1.71, 1.71, 23.57], [-0.01, 6.87, 23.67], [-5.16, 1.71, 23.6], [-3.43, 1.7, 24.8], [-0.02, 1.69, 24.81], [-1.75, 1.71, 25.88], [-6.83, 6.87, 26.2], [-5.15, 1.72, 26.0], [-3.48, 6.86, 26.02], [-1.76, 0.04, 27.32], [-5.12, 0.02, 27.29], [-3.52, 0.1, 28.44], [-1.31, 1.78, 28.18], [-2.58, 5.16, 6.84], [-6.84, 3.43, 7.12], [-1.73, 3.44, 7.71], [-5.16, 3.44, 7.88], [-6.68, 3.44, 9.36], [-5.08, 5.16, 8.86], [-3.4, 3.44, 8.79], [-1.6, 5.16, 9.04], [-6.86, 5.16, 10.32], [-3.39, 5.16, 10.17], [-5.14, 5.15, 11.4], [-3.42, 3.44, 11.37], [-1.72, 5.15, 11.46], [-0.0, 3.44, 11.57], [-5.15, 3.44, 12.67], [-1.72, 3.44, 12.67], [-3.44, 6.87, 13.89], [-1.72, 5.15, 13.89], [-0.0, 6.87, 13.89], [-5.15, 5.15, 13.89], [-3.44, 5.15, 15.1], [-0.0, 5.15, 15.1], [-1.72, 5.15, 16.32], [-0.0, 6.87, 16.32], [-5.15, 5.15, 16.32], [-3.44, 6.87, 16.32], [-1.72, 6.87, 17.53], [-5.15, 6.87, 17.53], [-0.0, 3.44, 18.75], [-5.15, 5.15, 18.75], [-3.44, 3.44, 18.75], [-1.72, 5.15, 18.75], [-0.0, 5.15, 19.96], [-3.44, 5.15, 19.96], [-5.15, 5.15, 21.18], [-3.44, 3.44, 21.18], [-1.72, 5.15, 21.18], [-0.0, 3.44, 21.18], [-5.15, 3.44, 22.39], [-1.72, 3.44, 22.39], [-3.44, 3.44, 23.67], [-1.71, 5.16, 23.57], [-6.87, 3.44, 23.64], [-5.16, 5.16, 23.61], [-3.42, 5.17, 24.8], [-0.01, 5.18, 24.82], [-1.7, 5.14, 25.87], [-6.85, 3.43, 26.07], [-5.15, 5.13, 26.02], [-3.46, 3.42, 26.17], [-1.7, 3.44, 27.16], [-5.18, 3.37, 27.09], [-5.43, 1.82, 28.24], [-1.83, 5.09, 28.2], [-5.66, 4.45, 46.31], [-2.22, 2.95, 46.31], [-3.37, 5.04, 46.92], [-6.81, 2.37, 46.92], [-6.03, 1.38, 44.75], [-2.6, 6.03, 44.75], [-3.47, 1.53, 44.65], [-0.03, 5.88, 44.65], [-6.01, 4.83, 42.52], [-2.57, 2.57, 42.52], [-3.46, 4.94, 42.59], [-0.03, 2.47, 42.59], [-6.03, 1.43, 40.46], [-2.59, 5.98, 40.46], [-3.49, 1.47, 40.46], [-0.05, 5.94, 40.46], [-6.03, 4.86, 38.34], [-2.59, 2.54, 38.34], [-3.49, 4.9, 38.34], [-0.05, 2.5, 38.34], [-6.03, 1.43, 36.23], [-2.59, 5.98, 36.23], [-3.49, 1.47, 36.23], [-0.05, 5.94, 36.23], [-6.04, 4.94, 34.06], [-2.55, 2.65, 34.27], [-3.47, 4.98, 34.09], [-0.03, 2.53, 34.1], [-6.08, 1.33, 32.04], [-2.27, 6.25, 32.26], [-3.52, 1.55, 32.13], [-6.75, 5.82, 31.8], [-5.42, 4.94, 28.58], [-2.24, 3.15, 30.82], [-3.27, 5.22, 30.03], [-0.01, 2.6, 29.95]], "relaxed_positions_A": [[-2.58, 1.72, 6.84], [-6.84, 6.87, 7.12], [-1.73, 0.0, 7.71], [-5.16, 0.0, 7.88], [-6.68, 0.0, 9.36], [-5.08, 1.72, 8.86], [-3.4, 0.0, 8.79], [-1.6, 1.72, 9.04], [-6.86, 1.72, 10.32], [-3.39, 1.72, 10.17], [-5.14, 1.72, 11.4], [-3.42, 6.87, 11.37], [-1.72, 1.72, 11.46], [-0.0, 6.87, 11.57], [-5.15, 0.0, 12.67], [-1.72, 0.0, 12.67], [-3.44, 3.44, 13.89], [-1.72, 1.72, 13.89], [0.0, 3.44, 13.89], [-5.15, 1.72, 13.89], [-3.44, 1.72, 15.1], [0.0, 1.72, 15.1], [-1.72, 1.72, 16.32], [0.0, 3.44, 16.32], [-5.15, 1.72, 16.32], [-3.44, 3.44, 16.32], [-1.72, 3.44, 17.53], [-5.15, 3.44, 17.53], [0.0, 0.0, 18.75], [-5.15, 1.72, 18.75], [-3.44, 0.0, 18.75], [-1.72, 1.72, 18.75], [0.0, 1.72, 19.96], [-3.44, 1.72, 19.96], [-5.15, 1.72, 21.18], [-3.44, 0.0, 21.18], [-1.72, 1.72, 21.18], [0.0, 0.0, 21.18], [-5.15, 0.0, 22.39], [-1.72, 0.0, 22.39], [-3.43, 6.87, 23.6], [-1.71, 1.71, 23.56], [-0.0, 6.87, 23.68], [-5.16, 1.71, 23.6], [-3.43, 1.7, 24.81], [-0.02, 1.69, 24.82], [-1.75, 1.71, 25.88], [-6.83, 6.87, 26.2], [-5.14, 1.72, 26.01], [-3.48, 6.86, 26.01], [-1.76, 0.04, 27.32], [-5.11, 0.03, 27.29], [-3.51, 0.11, 28.42], [-1.31, 1.77, 28.19], [-2.58, 5.16, 6.84], [-6.84, 3.43, 7.12], [-1.73, 3.44, 7.71], [-5.16, 3.44, 7.88], [-6.68, 3.44, 9.36], [-5.08, 5.16, 8.86], [-3.4, 3.44, 8.79], [-1.6, 5.16, 9.04], [-6.86, 5.16, 10.32], [-3.39, 5.16, 10.17], [-5.14, 5.15, 11.4], [-3.42, 3.44, 11.37], [-1.72, 5.15, 11.46], [-0.0, 3.44, 11.57], [-5.15, 3.44, 12.67], [-1.72, 3.44, 12.67], [-3.44, 6.87, 13.89], [-1.72, 5.15, 13.89], [0.0, 6.87, 13.89], [-5.15, 5.15, 13.89], [-3.44, 5.15, 15.1], [0.0, 5.15, 15.1], [-1.72, 5.15, 16.32], [0.0, 6.87, 16.32], [-5.15, 5.15, 16.32], [-3.44, 6.87, 16.32], [-1.72, 6.87, 17.53], [-5.15, 6.87, 17.53], [0.0, 3.44, 18.75], [-5.15, 5.15, 18.75], [-3.44, 3.44, 18.75], [-1.72, 5.15, 18.75], [0.0, 5.15, 19.96], [-3.44, 5.15, 19.96], [-5.15, 5.15, 21.18], [-3.44, 3.44, 21.18], [-1.72, 5.15, 21.18], [0.0, 3.44, 21.18], [-5.15, 3.44, 22.39], [-1.72, 3.44, 22.39], [-3.44, 3.44, 23.67], [-1.71, 5.16, 23.56], [-6.87, 3.44, 23.64], [-5.16, 5.16, 23.61], [-3.42, 5.16, 24.81], [-0.0, 5.18, 24.83], [-1.7, 5.13, 25.87], [-6.85, 3.42, 26.07], [-5.14, 5.12, 26.01], [-3.45, 3.42, 26.18], [-1.7, 3.44, 27.19], [-5.17, 3.38, 27.1], [-5.42, 1.83, 28.24], [-1.79, 5.1, 28.22], [-5.63, 4.46, 46.38], [-2.19, 2.96, 46.38], [-3.34, 5.05, 46.98], [-6.78, 2.38, 46.99], [-6.01, 1.39, 44.81], [-2.57, 6.04, 44.81], [-3.44, 1.54, 44.72], [0.0, 5.89, 44.72], [-5.98, 4.84, 42.59], [-2.54, 2.58, 42.59], [-3.43, 4.95, 42.66], [0.0, 2.48, 42.66], [-6.0, 1.44, 40.52], [-2.56, 5.99, 40.52], [-3.46, 1.48, 40.52], [-0.02, 5.95, 40.52], [-6.0, 4.87, 38.41], [-2.56, 2.55, 38.41], [-3.46, 4.91, 38.41], [-0.02, 2.51, 38.41], [-6.0, 1.44, 36.29], [-2.56, 5.99, 36.3], [-3.46, 1.48, 36.29], [-0.02, 5.95, 36.29], [-6.03, 4.93, 34.1], [-2.53, 2.66, 34.31], [-3.46, 5.0, 34.16], [-0.01, 2.52, 34.18], [-6.09, 1.32, 32.07], [-2.31, 6.23, 32.25], [-3.52, 1.56, 32.21], [-6.77, 5.81, 31.87], [-5.45, 4.97, 28.55], [-2.3, 3.1, 30.76], [-3.29, 5.23, 30.05], [-0.03, 2.56, 29.99]], "largest_force_eV_per_A": 0.028}, "notes_on_the_results": {"warnings": ["LiZnN's bare levels, and so the dipole, are those of its partly filled plane, and may be far from a real surface's. So may the line-up, where the crystals hardly bond.", "In r²SCAN's narrower gaps the two crystals' bands overlap, so charge that passes between them may make the offsets too small.", "The joined cell has rearranged, moving an atom of Li in LiZnN by 2.6 Å and an atom of Cd in CdS by 1.5 Å, and another search could end elsewhere.", "Alone, the slab of LiZnN has rearranged, moving an atom of Li by 2.2 Å. Its bare levels are that slab's, and the work is measured against it."]}, "run_times": ["structure search with the learned potential PET-MAD and D3 (144 atoms): 543 s on 16 vCPUs (AMD EPYC).", "r²SCAN+rVV10 potentials and edges of a bulk crystal in our DFT code, 2 runs (3 to 4 atoms): 3 to 5 s each on 16 vCPUs (AMD EPYC, Intel Xeon).", "HSE06 band edges of a bulk crystal in our DFT code, 2 runs (3 to 4 atoms): 5 to 23 s each on 16 vCPUs (AMD EPYC, Intel Xeon).", "r²SCAN+rVV10 relaxation of a slab in our DFT code, 3 runs (36 to 144 atoms): 29 to 292 s each on 16 vCPUs (Intel Xeon).", "r²SCAN+rVV10 single point of a slab in our DFT code, 3 runs (36 to 144 atoms): 62 to 770 s each on 16 vCPUs (Intel Xeon)."]}